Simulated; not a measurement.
{"material": "P6/mmm BaAg₅(10-10) on P-3m1 BaMg₂P₂(10-11)", "family": "metals on semiconductors and insulators", "design": {"substrate": "BaMg2P2", "film": "BaAg5", "fit": 1}, "method": "One abrupt interface between two stoichiometric slabs in vacuum, at 0 K, with the film strained to the substrate. Indices are on the axes of each space group's standard setting. Each crystal was relaxed beforehand in r²SCAN+rVV10 in VASP. The learned potential PET-MAD ranked its faces and endings, and with D3 chose the arrangement, and but for magnetic metals and some other magnets set the film's thinning and inner displacements and each slab's far face, which DFT holds as they are. r²SCAN+rVV10 in our DFT code (PAW, 480 eV, dipole correction) relaxed up to 6 Å on each side of the interface, and the same atoms of each slab alone, for up to three pairs of endings. The values are those of the pair with the highest work of separation less the cost of its two cuts, which is the potential's less what the bare slabs gain in DFT. Band edges are those of the unstrained bulk crystals in HSE06, plus any spin–orbit shift from r²SCAN in VASP, lined up by the atoms' potentials in each slab's middle, and followed to the interface along any field there.", "check_against_measurements": {"summary": "The barriers were compared with published measurements on 249 pairs, whatever face was measured and with a pair's two barriers related by its measured gap, and were 0.45 eV off for electrons and 0.53 for holes (root mean square), with the largest misses on wide gaps. Their differences between two substrates under one metal beat predicting none, though for electrons only narrowly without the gaps of over 5 eV, but those between two metals on one substrate didn't: they were 0.44 eV off against 0.38, though 70% of those measured at 0.2 eV or more had the right sign. The works were compared with those of 62 pairs, mostly from liquid drops on ceramics or glass and then raised by 28% (the median by which the solid metals' calculated surface energies exceed their liquids' measured surface tensions), and were 0.76 J/m² too high on average, most of all on nitrides, SiC and diamond, and their differences were worse than predicting none (1.04 against 0.54 J/m²). The dipole is unchecked. Where two metals' barriers were calculated to differ by 0.65 eV or more, the measured difference was typically a third of that, so a ranking of metals is the calculation's, and may not hold in real contacts. The 25 electron barriers that were calculated at 0.6 eV or less, with 1.5 eV or more for holes, were 0.5 eV too low on average. About a fifth of the library was added after this comparison: most of its magnets, ordered alloys and semimetals, every crystal of over 24 atoms, and those with Pr, Nd or a noble gas. Eleven electron barriers with those metals, seven of them Cr's, were then 0.77 eV off, or 0.43 without Cr on BN, which was 2.2 eV too low. Three more were stopped unfinished.", "properties": {"electron barrier": {"bar": "missed, with an error in a change of substrate of 0.63 eV, against a bar of 0.40 and 1.31 for predicting no change", "least_change_taken_as_resolved": "0.65 eV"}, "hole barrier": {"bar": "missed, with an error in a change of substrate of 0.80 eV, against a bar of 0.40 and 1.71 for predicting no change", "least_change_taken_as_resolved": "0.8 eV"}}, "failed": {"a barrier's change between two metals on one substrate": "an error of 0.44 eV, against a bar of 0.40 and 0.38 for predicting no change", "work of separation": "an error in a change of 1.04 J/m², against a bar of 0.45 and 0.54 for predicting no change"}}, "known_limit": "Against measurements of liquid metals on crystals with a gap, this method's works of separation did worse than predicting no change. They are those of ideal, clean faces, and can be many times the measured ones, above all on diamond, SiC and nitrides.", "warnings": ["Nothing tests how far the two crystals would react in time, or whether this interface could be grown. Other faces, endings or oxygen contents can give very different values."], "substrate": {"formula": "BaMg2P2", "space_group": "P-3m1", "lattice_lengths_A": [4.35, 4.35, 7.578], "face": "(10-11)", "cells_in_the_ending": 1, "outer_planes_before_relaxing": "Mg, BaP at 0.9 Å, P at 1.2 Å, Mg at 2.0 Å", "on_the_relaxed_bare_face": "each element's outermost atom lies at a depth of 0.0 Å for Mg, 0.4 Å for P and 0.5 Å for Ba", "hse06_gap_eV": 1.76, "r2scan_rvv10_gap_without_spin_orbit_coupling_eV": 1.44, "spin_orbit_coupling_included": true, "bare_ionisation_energy_eV": 4.0, "bare_electron_affinity_eV": 2.24}, "film": {"formula": "BaAg5", "space_group": "P6/mmm", "lattice_lengths_A": [5.825, 5.825, 4.541], "face": "(10-10)", "cells_in_the_ending": 1, "outer_planes_before_relaxing": "Ag, Ag₂ at 0.8 Å, Ag at 1.7 Å", "on_the_relaxed_bare_face": "each element's outermost atom lies at a depth of 0.0 Å for Ag and 3.4 Å for Ba", "note": "The lattice lengths are the unstrained crystal's, and the bare levels the strained film's.", "bare_work_function_eV": 4.11}, "fit": "3 cells of BaAg₅(10-10) on 2 of BaMg₂P₂(10-11), with [0001] along [1-210], in 73.6 Å² and 124 atoms; the film is strained by −3.1% and −4.2% in the plane and +5.1% along its normal", "values": {"electron_barrier_eV": 0.69, "hole_barrier_eV": 1.06, "work_of_separation_J_per_m2": 1.09, "shortest_distance_across_A": 2.52, "interface_dipole_eV": 1.17}, "standard_errors": {}, "definitions": {"electron_barrier_eV": "The substrate's conduction edge less the Fermi level.", "hole_barrier_eV": "The Fermi level less the substrate's valence edge.", "work_of_separation_J_per_m2": "The energy to part the interface into two relaxed slabs, with the film still strained.", "shortest_distance_across_A": "The shortest distance between an atom of the substrate and one of the film.", "interface_dipole_eV": "How far joining raises the film's levels against the substrate's, from where a common vacuum level puts them."}, "search": ["the learned potential PET-MAD, with D3's dispersion, relaxed 32 placings of 2 pairs of endings, and has a work of separation of 1.15 J/m² for this one", "BaMg₂P₂ ends, before relaxing and in one cell of its face, in Mg, BaP at 0.9 Å, P at 1.2 Å, Mg at 2.0 Å", "BaAg₅ ends, before relaxing and in one cell of its face, in Ag, Ag₂ at 0.8 Å, Ag at 1.7 Å"], "other_endings": ["in the same DFT with BaAg₅ ending in BaAg, Ag at 1.7 Å, Ag₂ at 2.5 Å, which ranks 0.37 J/m² behind: electron barrier 0.21 eV, hole barrier 1.54 eV, dipole +0.30 eV and work of separation 0.72 J/m², with a bare work function of 2.75 eV for BaAg₅ and Ag–Mg nearest across (its joined cell's furthest atom, of Mg, moved 0.55 Å)"], "bonding": "shortest distance across 2.52 Å (Ag–P, the film's atom first); contacts within 1.17 times their covalent radii and 0.7 Å of both atoms' shortest: Ag–P 5.4 per nm² at 2.52–2.61 Å, Ag–Mg 9.5 per nm² at 2.79–3.29 Å, Ag–Ba 4.1 per nm² at 3.11–3.65 Å", "structure": {"cell_A": [[4.35, 0.0, 0.0], [0.0, 16.926, 0.0], [0.0, 0.0, 51.2]], "symbols": "Mg P Ba P Mg Mg P Ba P Mg Mg P Ba P Mg Mg P Ba P Mg Mg P Ba P Mg Mg P Ba P Mg Mg P Ba P Mg Mg P Ba P Mg Mg P Ba P Mg Mg P Ba P Mg Mg P Ba P Mg Mg P Ba P Mg Mg P Ba P Mg Mg P Ba P Mg Ba Ag Ag Ag Ag Ag Ba Ag Ag Ag Ag Ag Ba Ag Ag Ag Ag Ag Ba Ag Ag Ag Ag Ag Ba Ag Ag Ag Ag Ag Ba Ag Ag Ag Ag Ag Ba Ag Ag Ag Ag Ag Ba Ag Ag Ag Ag Ag Ba Ag Ag Ag Ag Ag", "substrate_atoms": 70, "positions_from_the_learned_potential_A": [[0.0, 3.19, 6.88], [2.18, 4.41, 7.28], [0.0, 6.9, 7.38], [0.0, 0.82, 7.73], [2.18, 1.99, 8.55], [2.17, 4.85, 9.86], [4.35, 6.1, 10.62], [4.35, 0.07, 10.87], [2.17, 2.53, 11.08], [0.0, 3.76, 11.83], [4.35, 6.54, 13.25], [2.17, 7.78, 14.04], [2.17, 1.76, 14.22], [4.35, 4.2, 14.41], [2.17, 5.43, 15.2], [2.17, 8.22, 16.62], [2.17, 0.99, 17.41], [4.35, 3.43, 17.6], [2.17, 5.87, 17.79], [0.0, 7.11, 18.57], [2.17, 1.43, 20.0], [0.0, 2.67, 20.78], [2.17, 5.11, 20.97], [4.35, 7.55, 21.16], [0.0, 0.33, 21.95], [4.35, 3.11, 23.37], [2.17, 4.33, 24.16], [4.35, 6.79, 24.37], [4.35, 0.76, 24.52], [2.18, 1.99, 25.27], [2.18, 4.79, 26.73], [0.0, 5.99, 27.5], [4.35, 0.01, 27.64], [2.18, 2.44, 27.84], [0.0, 3.57, 28.7], [2.18, 11.65, 6.88], [0.0, 12.87, 7.28], [2.18, 15.36, 7.38], [2.18, 9.28, 7.73], [0.0, 10.45, 8.55], [0.0, 13.31, 9.86], [2.17, 14.56, 10.62], [2.17, 8.53, 10.87], [4.35, 10.99, 11.08], [2.17, 12.22, 11.83], [2.17, 15.0, 13.25], [0.0, 16.24, 14.04], [4.35, 10.22, 14.22], [2.17, 12.66, 14.41], [0.0, 13.9, 15.2], [4.35, 16.68, 16.62], [0.0, 9.45, 17.41], [2.17, 11.9, 17.6], [4.35, 14.34, 17.79], [2.17, 15.58, 18.57], [4.35, 9.89, 20.0], [2.17, 11.13, 20.78], [4.35, 13.57, 20.97], [2.17, 16.01, 21.16], [2.17, 8.79, 21.95], [2.17, 11.57, 23.37], [4.35, 12.81, 24.13], [2.17, 15.25, 24.3], [2.17, 9.22, 24.57], [4.35, 10.44, 25.25], [0.0, 13.29, 26.68], [2.18, 14.51, 27.52], [2.18, 8.45, 27.93], [4.35, 10.93, 27.77], [2.18, 12.15, 28.54], [0.01, 0.1, 44.32], [2.18, 2.92, 44.14], [0.01, 2.92, 42.41], [2.18, 1.5, 41.58], [2.18, 15.63, 41.59], [0.01, 0.1, 40.72], [0.01, 2.92, 38.95], [2.18, 0.1, 38.95], [0.01, 0.1, 37.19], [2.18, 15.62, 36.3], [2.18, 1.52, 36.31], [0.01, 14.21, 35.41], [0.0, 0.11, 33.78], [2.18, 2.86, 33.55], [0.0, 2.78, 31.71], [2.18, 1.62, 30.33], [2.17, 15.24, 30.03], [0.0, 16.91, 30.75], [0.01, 11.38, 44.32], [2.18, 14.2, 44.14], [0.01, 14.21, 42.41], [2.18, 12.78, 41.58], [2.18, 9.99, 41.59], [0.01, 11.39, 40.72], [0.01, 14.21, 38.95], [2.18, 11.38, 38.95], [0.01, 11.39, 37.19], [2.18, 9.98, 36.3], [2.18, 12.8, 36.31], [0.01, 8.56, 35.41], [0.01, 11.43, 33.7], [2.18, 14.29, 33.64], [0.0, 14.33, 31.75], [2.18, 12.73, 31.32], [2.18, 10.0, 31.26], [0.0, 11.31, 30.23], [0.01, 5.74, 44.32], [2.18, 8.56, 44.14], [0.01, 8.57, 42.41], [2.18, 7.14, 41.58], [2.18, 4.35, 41.59], [0.01, 5.74, 40.72], [0.01, 8.57, 38.95], [2.18, 5.74, 38.95], [0.01, 5.74, 37.19], [2.18, 4.33, 36.3], [2.18, 7.16, 36.31], [0.01, 2.92, 35.41], [4.35, 5.66, 33.6], [2.18, 8.55, 33.73], [0.01, 8.55, 31.9], [2.18, 7.09, 31.3], [2.18, 4.39, 31.0], [0.0, 6.02, 30.0]], "relaxed_positions_A": [[0.0, 3.19, 6.88], [2.18, 4.41, 7.28], [0.0, 6.9, 7.38], [0.0, 0.82, 7.73], [2.18, 1.99, 8.55], [2.17, 4.85, 9.86], [4.35, 6.1, 10.62], [4.35, 0.07, 10.87], [2.17, 2.53, 11.08], [0.0, 3.76, 11.83], [4.35, 6.54, 13.25], [2.17, 7.78, 14.04], [2.17, 1.76, 14.22], [4.35, 4.2, 14.41], [2.17, 5.43, 15.2], [2.17, 8.22, 16.62], [2.17, 0.99, 17.41], [4.35, 3.43, 17.6], [2.17, 5.87, 17.79], [0.0, 7.11, 18.57], [2.17, 1.43, 20.0], [0.0, 2.67, 20.78], [2.17, 5.11, 20.97], [4.35, 7.55, 21.16], [0.0, 0.33, 21.95], [4.35, 3.11, 23.37], [2.18, 4.34, 24.15], [4.35, 6.8, 24.39], [4.35, 0.75, 24.52], [2.18, 1.99, 25.27], [2.18, 4.8, 26.73], [0.0, 6.0, 27.5], [4.35, 0.03, 27.65], [2.18, 2.45, 27.84], [0.0, 3.57, 28.7], [2.18, 11.65, 6.88], [0.0, 12.87, 7.28], [2.18, 15.36, 7.38], [2.18, 9.28, 7.73], [0.0, 10.45, 8.55], [0.0, 13.31, 9.86], [2.17, 14.56, 10.62], [2.17, 8.53, 10.87], [4.35, 10.99, 11.08], [2.17, 12.22, 11.83], [2.17, 15.0, 13.25], [0.0, 16.24, 14.04], [4.35, 10.22, 14.22], [2.17, 12.66, 14.41], [0.0, 13.9, 15.2], [4.35, 16.68, 16.62], [0.0, 9.45, 17.41], [2.17, 11.9, 17.6], [4.35, 14.34, 17.79], [2.17, 15.58, 18.57], [4.35, 9.89, 20.0], [2.17, 11.13, 20.78], [4.35, 13.57, 20.97], [2.17, 16.01, 21.16], [2.17, 8.79, 21.95], [2.17, 11.57, 23.37], [4.35, 12.82, 24.13], [2.18, 15.24, 24.33], [2.18, 9.22, 24.56], [4.35, 10.44, 25.26], [0.0, 13.3, 26.69], [2.18, 14.52, 27.53], [2.18, 8.44, 28.03], [4.35, 10.93, 27.77], [2.18, 12.14, 28.51], [0.01, 0.09, 44.37], [2.18, 2.91, 44.19], [0.0, 2.92, 42.46], [2.18, 1.49, 41.63], [2.18, 15.63, 41.64], [0.0, 0.1, 40.77], [0.0, 2.92, 39.0], [2.18, 0.09, 39.0], [0.0, 0.1, 37.24], [2.18, 15.61, 36.35], [2.18, 1.51, 36.36], [0.0, 14.2, 35.46], [0.0, 0.1, 33.79], [2.18, 2.87, 33.6], [0.0, 2.77, 31.71], [2.18, 1.63, 30.31], [2.18, 15.27, 30.04], [0.0, 16.93, 30.75], [0.01, 11.37, 44.37], [2.18, 14.19, 44.19], [0.0, 14.2, 42.46], [2.18, 12.77, 41.63], [2.18, 9.98, 41.64], [0.0, 11.38, 40.77], [0.0, 14.2, 39.0], [2.18, 11.38, 39.0], [0.0, 11.38, 37.24], [2.18, 9.97, 36.35], [2.18, 12.79, 36.36], [0.0, 8.56, 35.46], [0.0, 11.43, 33.71], [2.18, 14.25, 33.69], [0.0, 14.35, 31.76], [2.18, 12.76, 31.31], [2.18, 10.02, 31.32], [0.0, 11.3, 30.26], [0.01, 5.73, 44.37], [2.18, 8.55, 44.19], [0.0, 8.56, 42.46], [2.18, 7.13, 41.63], [2.18, 4.34, 41.64], [0.0, 5.74, 40.77], [0.0, 8.56, 39.0], [2.18, 5.74, 39.0], [0.0, 5.74, 37.24], [2.18, 4.33, 36.35], [2.18, 7.15, 36.36], [0.0, 2.92, 35.46], [4.35, 5.65, 33.59], [2.18, 8.55, 33.78], [0.0, 8.54, 31.9], [2.18, 7.1, 31.31], [2.18, 4.38, 31.03], [0.0, 6.03, 30.02]], "largest_force_eV_per_A": 0.047}, "run_times": ["structure search with the learned potential PET-MAD and D3 (124 atoms): 137 s on 16 vCPUs (AMD EPYC).", "r²SCAN+rVV10 potentials and edges of a bulk crystal in our DFT code (5 atoms): 4 s on 16 vCPUs (AMD EPYC).", "HSE06 band edges of a bulk crystal in our DFT code (5 atoms): 8 s on 16 vCPUs (AMD EPYC).", "r²SCAN+rVV10 relaxation of a slab in our DFT code, 5 runs (54 to 124 atoms): 34 to 420 s each on 16 vCPUs (Intel Xeon).", "r²SCAN+rVV10 single point of a slab in our DFT code, 5 runs (54 to 124 atoms): 62 to 500 s each on 16 vCPUs (Intel Xeon)."]}